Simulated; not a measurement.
{"material": "Fm-3m GeTe(100) on F-43m GaN(110)", "family": "junctions of semiconductors and insulators", "design": {"substrate": "GaN F-43m", "film": "GeTe Fm-3m", "fit": 1}, "method": "One abrupt interface between two stoichiometric slabs in vacuum, at 0 K, with the film strained to the substrate. Indices are on the axes of each space group's standard setting. Each crystal was relaxed beforehand in r²SCAN+rVV10 in VASP. The learned potential PET-MAD ranked its faces and endings, and with D3 chose the arrangement, and but for magnetic metals and some other magnets set the film's thinning and inner displacements and each slab's far face, which DFT holds as they are. r²SCAN+rVV10 in our DFT code (PAW, 480 eV, dipole correction) relaxed up to 6 Å on each side of the interface, and the same atoms of each slab alone, for up to three pairs of endings. The values are those of the pair with the highest work of separation less the cost of its two cuts, which is the potential's less what the bare slabs gain in DFT. Band edges are those of the unstrained bulk crystals in HSE06, plus any spin–orbit shift from r²SCAN in VASP, lined up by the atoms' potentials in each slab's middle, and followed to the interface along any field there.", "check_against_measurements": {"summary": "The valence offsets were compared with published measurements on 103 pairs, whatever face was measured, and the conduction offsets on 40, many of them derived from measured gaps. They were 0.91 and 0.93 eV off (root mean square). Half of the valence offsets were within 0.38 eV, but 19 missed by over 1 eV, and the worst by 3.9 eV. Sorted afterwards, those with a face that is said to be made neutral by a partly filled plane, or with a warning of a field, did no better than predicting no change, and those with a gap of over 6 eV were about 1.2 eV off. The work and the dipole are unchecked. About a fifth of the library was added after this comparison: most of its magnets, ordered alloys and semimetals, every crystal of over 24 atoms, and those with Pr, Nd or a noble gas.", "properties": {"valence offset": {"bar": "missed, with a mean error in a change of 0.92 eV, against a bar of 0.35 and 1.76 for predicting no change", "least_change_taken_as_resolved": "0.95 eV"}, "conduction offset": {"bar": "missed, with a mean error in a change of 0.70 eV, against a bar of 0.35 and 1.42 for predicting no change", "least_change_taken_as_resolved": "0.95 eV"}}}, "known_limit": "Our DFT code often warns that a k-mesh, which is shifted off Γ, lacks the crystal's symmetry. For 107 bulk crystals with that warning, the HSE06 gaps were within 0.1 eV of VASP's. Its effect on the slabs is untested.", "warnings": ["Spin–orbit coupling may close or invert GeTe's gap, which these edges don't allow for, so they may be out by a few tenths of an eV.", "Nothing tests how far the two crystals would react in time, or whether this interface could be grown. Other faces, endings or oxygen contents can give very different values."], "caution": "Some of these results are doubtful; see the notes after them.", "substrate": {"formula": "GaN", "space_group": "F-43m", "lattice_lengths_A": [4.497, 4.497, 4.497], "face": "(110)", "cells_in_the_ending": 1, "outer_planes_before_relaxing": "GaN, GaN at 1.6 Å", "on_the_relaxed_bare_face": "each element's outermost atom lies at a depth of 0.0 Å for N and 0.2 Å for Ga", "hse06_gap_eV": 3.0, "r2scan_rvv10_gap_without_spin_orbit_coupling_eV": 2.14, "spin_orbit_coupling_included": true, "bare_ionisation_energy_eV": 6.67, "bare_electron_affinity_eV": 3.66}, "film": {"formula": "GeTe", "space_group": "Fm-3m", "lattice_lengths_A": [5.945, 5.945, 5.945], "face": "(100)", "cells_in_the_ending": 1, "outer_planes_before_relaxing": "GeTe, GeTe at 3.0 Å", "on_the_relaxed_bare_face": "each element's outermost atom lies at a depth of 0.0 Å for Te and 0.2 Å for Ge", "note": "The lattice lengths are the unstrained crystal's, and the bare levels the strained film's.", "hse06_gap_eV": 0.28, "r2scan_rvv10_gap_without_spin_orbit_coupling_eV": 0.12, "spin_orbit_coupling_included": true, "bare_ionisation_energy_eV": 4.26, "bare_electron_affinity_eV": 3.98}, "fit": "5 cells of GeTe(100) on 6 of GaN(110), with [031] along [001], in 85.8 Å² and 224 atoms; the film is strained by +1.5% and −4.3% in the plane and +0.1% along its normal", "values": {"valence_offset_eV": 2.18, "conduction_offset_eV": -0.54, "work_of_separation_J_per_m2": 1.13, "shortest_distance_across_A": 1.92, "interface_dipole_eV": -0.23, "alignment": "straddling (type I), with the lower conduction edge in GeTe and the higher valence edge in GeTe"}, "standard_errors": {}, "definitions": {"valence_offset_eV": "The film's valence edge less the substrate's.", "conduction_offset_eV": "The film's conduction edge less the substrate's.", "work_of_separation_J_per_m2": "The energy to part the interface into two relaxed slabs, with the film still strained.", "shortest_distance_across_A": "The shortest distance between an atom of the substrate and one of the film.", "interface_dipole_eV": "How far joining raises the film's levels against the substrate's, from where a common vacuum level puts them."}, "search": ["the learned potential PET-MAD, with D3's dispersion, relaxed 32 placings, and has a work of separation of 1.07 J/m² for this one", "GaN ends, before relaxing and in one cell of its face, in GaN, GaN at 1.6 Å", "GeTe ends, before relaxing and in one cell of its face, in GeTe, GeTe at 3.0 Å"], "other_endings": [], "bonding": "shortest distance across 1.92 Å (Ge–N, the film's atom first); contacts within 1.17 times their covalent radii and 0.7 Å of both atoms' shortest: Ge–N 4.7 per nm² at 1.92–1.99 Å, Ge–Ga 3.5 per nm² at 2.54–2.64 Å, Te–Ga 2.3 per nm² at 2.79–2.81 Å", "structure": {"cell_A": [[0.0, 8.993, 0.0], [-9.539, 0.0, 0.0], [0.0, 0.0, 56.0]], "symbols": "Ga N Ga N Ga N Ga N Ga N Ga N Ga N Ga N Ga N Ga N Ga N Ga N Ga N Ga N Ga N Ga N Ga N Ga N Ga N Ga N Ga N Ga N Ga N Ga N Ga N Ga N Ga N Ga N Ga N Ga N Ga N Ga N Ga N Ga N Ga N Ga N Ga N Ga N Ga N Ga N Ga N Ga N Ga N Ga N Ga N Ga N Ga N Ga N Ga N Ga N Ga N Ga N Ga N Ga N Ga N Ga N Ga N Ga N Ga N Ga N Ga N Ga N Ga N Ga N Ga N Ga N Ga N Ga N Ga N Ga N Ga N Ga N Ge Te Ge Te Ge Te Ge Te Ge Te Ge Te Ge Te Ge Te Ge Te Ge Te Ge Te Ge Te Ge Te Ge Te Ge Te Ge Te Ge Te Ge Te Ge Te Ge Te Ge Te Ge Te Ge Te Ge Te Ge Te Ge Te Ge Te Ge Te Ge Te Ge Te Ge Te Ge Te Ge Te Ge Te Ge Te Ge Te Ge Te Ge Te Ge Te Ge Te", "substrate_atoms": 144, "positions_from_the_learned_potential_A": [[-4.77, 2.47, 7.58], [-3.18, 3.36, 7.36], [-6.36, 0.02, 8.91], [-4.77, 1.12, 8.95], [-4.77, 2.26, 10.56], [-6.36, 3.38, 10.54], [-6.36, 0.0, 12.13], [-4.77, 1.12, 12.13], [-4.77, 2.25, 13.72], [-6.36, 3.37, 13.72], [-3.18, 0.0, 15.31], [-4.77, 1.12, 15.31], [-4.77, 2.25, 16.9], [-3.18, 3.37, 16.9], [-6.36, 0.0, 18.49], [-4.77, 1.12, 18.49], [-4.78, 2.25, 20.08], [-6.36, 3.38, 20.09], [-6.37, 0.02, 21.65], [-4.78, 1.15, 21.7], [-4.78, 2.28, 23.3], [-6.36, 3.42, 23.34], [-6.4, 0.05, 24.73], [-4.71, 1.06, 24.88], [-4.77, 6.96, 7.58], [-3.18, 7.86, 7.36], [-6.36, 4.51, 8.91], [-4.77, 5.61, 8.95], [-4.77, 6.75, 10.56], [-6.36, 7.88, 10.54], [-6.36, 4.5, 12.13], [-4.77, 5.62, 12.13], [-4.77, 6.74, 13.72], [-6.36, 7.87, 13.72], [-3.18, 4.5, 15.31], [-4.77, 5.62, 15.31], [-4.77, 6.74, 16.9], [-3.18, 7.87, 16.9], [-6.36, 4.5, 18.49], [-4.77, 5.62, 18.49], [-4.77, 6.74, 20.06], [-6.36, 7.87, 20.09], [-6.35, 4.48, 21.69], [-4.76, 5.6, 21.65], [-4.77, 6.76, 23.18], [-6.36, 7.85, 23.23], [-6.41, 4.55, 24.99], [-4.78, 5.69, 24.78], [-1.59, 2.47, 7.58], [-9.54, 3.36, 7.36], [-3.18, 0.02, 8.91], [-1.59, 1.12, 8.95], [-1.59, 2.26, 10.56], [-3.18, 3.38, 10.54], [-3.18, 0.0, 12.13], [-1.59, 1.12, 12.13], [-1.59, 2.25, 13.72], [-3.18, 3.37, 13.72], [-0.0, 0.0, 15.31], [-1.59, 1.12, 15.31], [-1.59, 2.25, 16.9], [-0.0, 3.37, 16.9], [-3.18, 0.0, 18.49], [-1.59, 1.12, 18.49], [-1.59, 2.25, 20.06], [-3.18, 3.36, 20.09], [-3.19, 0.03, 21.64], [-1.59, 1.13, 21.65], [-1.58, 2.2, 23.25], [-3.17, 3.33, 23.32], [-3.13, 8.87, 24.87], [-1.51, 1.0, 24.84], [-1.59, 6.96, 7.58], [-9.54, 7.86, 7.36], [-3.18, 4.51, 8.91], [-1.59, 5.61, 8.95], [-1.59, 6.75, 10.56], [-3.18, 7.88, 10.54], [-3.18, 4.5, 12.13], [-1.59, 5.62, 12.13], [-1.59, 6.74, 13.72], [-3.18, 7.87, 13.72], [-0.0, 4.5, 15.31], [-1.59, 5.62, 15.31], [-1.59, 6.74, 16.9], [-0.0, 7.87, 16.9], [-3.18, 4.5, 18.49], [-1.59, 5.62, 18.49], [-1.59, 6.75, 20.06], [-3.19, 7.87, 20.08], [-3.17, 4.48, 21.67], [-1.59, 5.6, 21.63], [-1.6, 6.74, 23.2], [-3.18, 7.88, 23.2], [-3.15, 4.58, 24.8], [-1.64, 5.68, 24.76], [-7.95, 2.47, 7.58], [-6.36, 3.36, 7.36], [-9.54, 0.02, 8.91], [-7.95, 1.12, 8.95], [-7.95, 2.26, 10.56], [-9.54, 3.38, 10.54], [0.0, 0.0, 12.13], [-7.95, 1.12, 12.13], [-7.95, 2.25, 13.72], [0.0, 3.37, 13.72], [-6.36, 0.0, 15.31], [-7.95, 1.12, 15.31], [-7.95, 2.25, 16.9], [-6.36, 3.37, 16.9], [0.0, 0.0, 18.49], [-7.95, 1.12, 18.49], [-7.95, 2.26, 20.06], [-0.0, 3.37, 20.07], [-9.53, 0.02, 21.62], [-7.95, 1.15, 21.65], [-7.93, 2.26, 23.28], [-0.01, 3.35, 23.27], [-9.42, 8.94, 24.75], [-7.93, 1.09, 24.76], [-7.95, 6.96, 7.58], [-6.36, 7.86, 7.36], [-9.54, 4.51, 8.91], [-7.95, 5.61, 8.95], [-7.95, 6.75, 10.56], [-9.54, 7.88, 10.54], [0.0, 4.5, 12.13], [-7.95, 5.62, 12.13], [-7.95, 6.74, 13.72], [0.0, 7.87, 13.72], [-6.36, 4.5, 15.31], [-7.95, 5.62, 15.31], [-7.95, 6.74, 16.9], [-6.36, 7.87, 16.9], [0.0, 4.5, 18.49], [-7.95, 5.62, 18.49], [-7.95, 6.74, 20.07], [-9.54, 7.86, 20.07], [-0.01, 4.49, 21.64], [-7.95, 5.59, 21.65], [-7.96, 6.74, 23.19], [-0.01, 7.84, 23.16], [-0.15, 4.58, 24.76], [-8.07, 5.68, 24.86], [-7.88, 2.54, 48.43], [-1.49, 3.42, 48.64], [-1.28, 3.42, 45.78], [-8.13, 2.52, 45.66], [-8.04, 2.52, 42.66], [-1.36, 3.42, 42.66], [-1.36, 3.42, 39.68], [-8.04, 2.52, 39.68], [-8.04, 2.52, 36.71], [-1.36, 3.42, 36.71], [-1.36, 3.42, 33.73], [-8.04, 2.52, 33.73], [-8.45, 2.44, 30.33], [-1.39, 3.44, 30.85], [-1.19, 2.36, 26.26], [-8.52, 1.71, 27.7], [-4.06, 4.34, 48.43], [-7.21, 5.22, 48.64], [-7.0, 5.22, 45.78], [-4.32, 4.32, 45.66], [-4.22, 4.32, 42.66], [-7.08, 5.22, 42.66], [-7.08, 5.22, 39.68], [-4.22, 4.32, 39.68], [-4.22, 4.32, 36.71], [-7.08, 5.22, 36.71], [-7.08, 5.22, 33.73], [-4.22, 4.32, 33.73], [-4.45, 4.37, 30.89], [-7.06, 5.18, 30.87], [-6.38, 3.66, 27.36], [-3.54, 4.66, 27.6], [-5.97, 7.94, 48.43], [-9.12, 8.82, 48.64], [-8.91, 8.81, 45.78], [-6.23, 7.91, 45.66], [-6.13, 7.92, 42.66], [-8.99, 8.82, 42.66], [-8.99, 8.82, 39.68], [-6.13, 7.92, 39.68], [-6.13, 7.92, 36.71], [-8.99, 8.82, 36.71], [-8.99, 8.82, 33.73], [-6.13, 7.92, 33.73], [-6.39, 7.87, 30.89], [-9.0, 8.78, 30.89], [-8.63, 7.01, 26.21], [-6.24, 8.0, 27.32], [-2.16, 0.74, 48.43], [-5.3, 1.62, 48.64], [-5.09, 1.62, 45.78], [-2.41, 0.72, 45.66], [-2.32, 0.73, 42.66], [-5.18, 1.62, 42.66], [-5.18, 1.62, 39.68], [-2.32, 0.73, 39.68], [-2.32, 0.73, 36.71], [-5.18, 1.62, 36.71], [-5.18, 1.62, 33.73], [-2.32, 0.73, 33.73], [-2.66, 0.83, 30.83], [-5.23, 1.67, 30.82], [-4.97, 1.71, 26.67], [-2.75, 0.96, 27.91], [-0.25, 6.14, 48.43], [-3.4, 7.02, 48.64], [-3.19, 7.01, 45.78], [-0.5, 6.12, 45.66], [-0.41, 6.12, 42.66], [-3.27, 7.02, 42.66], [-3.27, 7.02, 39.68], [-0.41, 6.12, 39.68], [-0.41, 6.12, 36.71], [-3.27, 7.02, 36.71], [-3.27, 7.02, 33.73], [-0.41, 6.12, 33.73], [-0.63, 6.17, 30.61], [-3.23, 7.06, 30.74], [-4.11, 6.83, 26.21], [-0.01, 5.42, 27.98]], "relaxed_positions_A": [[-4.77, 2.47, 7.58], [-3.18, 3.36, 7.36], [-6.36, 0.02, 8.91], [-4.77, 1.12, 8.95], [-4.77, 2.26, 10.56], [-6.36, 3.38, 10.54], [-6.36, 0.0, 12.13], [-4.77, 1.12, 12.13], [-4.77, 2.25, 13.72], [-6.36, 3.37, 13.72], [-3.18, 0.0, 15.31], [-4.77, 1.12, 15.31], [-4.77, 2.25, 16.9], [-3.18, 3.37, 16.9], [-6.36, 0.0, 18.49], [-4.77, 1.12, 18.49], [-4.78, 2.25, 20.09], [-6.35, 3.38, 20.09], [-6.37, 0.02, 21.66], [-4.78, 1.15, 21.71], [-4.78, 2.28, 23.31], [-6.36, 3.43, 23.35], [-6.39, 0.06, 24.75], [-4.7, 1.07, 24.89], [-4.77, 6.96, 7.58], [-3.18, 7.86, 7.36], [-6.36, 4.51, 8.91], [-4.77, 5.61, 8.95], [-4.77, 6.75, 10.56], [-6.36, 7.88, 10.54], [-6.36, 4.5, 12.13], [-4.77, 5.62, 12.13], [-4.77, 6.74, 13.72], [-6.36, 7.87, 13.72], [-3.18, 4.5, 15.31], [-4.77, 5.62, 15.31], [-4.77, 6.74, 16.9], [-3.18, 7.87, 16.9], [-6.36, 4.5, 18.49], [-4.77, 5.62, 18.49], [-4.76, 6.74, 20.07], [-6.36, 7.87, 20.09], [-6.35, 4.48, 21.7], [-4.75, 5.6, 21.65], [-4.77, 6.76, 23.19], [-6.36, 7.84, 23.25], [-6.41, 4.53, 25.03], [-4.79, 5.68, 24.79], [-1.59, 2.47, 7.58], [-9.54, 3.36, 7.36], [-3.18, 0.02, 8.91], [-1.59, 1.12, 8.95], [-1.59, 2.26, 10.56], [-3.18, 3.38, 10.54], [-3.18, 0.0, 12.13], [-1.59, 1.12, 12.13], [-1.59, 2.25, 13.72], [-3.18, 3.37, 13.72], [0.0, 0.0, 15.31], [-1.59, 1.12, 15.31], [-1.59, 2.25, 16.9], [0.0, 3.37, 16.9], [-3.18, 0.0, 18.49], [-1.59, 1.12, 18.49], [-1.59, 2.25, 20.07], [-3.18, 3.36, 20.08], [-3.19, 0.03, 21.65], [-1.59, 1.13, 21.65], [-1.57, 2.2, 23.26], [-3.16, 3.33, 23.31], [-3.12, 8.87, 24.89], [-1.5, 1.0, 24.86], [-1.59, 6.96, 7.58], [-9.54, 7.86, 7.36], [-3.18, 4.51, 8.91], [-1.59, 5.61, 8.95], [-1.59, 6.75, 10.56], [-3.18, 7.88, 10.54], [-3.18, 4.5, 12.13], [-1.59, 5.62, 12.13], [-1.59, 6.74, 13.72], [-3.18, 7.87, 13.72], [0.0, 4.5, 15.31], [-1.59, 5.62, 15.31], [-1.59, 6.74, 16.9], [0.0, 7.87, 16.9], [-3.18, 4.5, 18.49], [-1.59, 5.62, 18.49], [-1.59, 6.75, 20.07], [-3.18, 7.88, 20.08], [-3.17, 4.48, 21.67], [-1.59, 5.6, 21.62], [-1.59, 6.75, 23.2], [-3.17, 7.88, 23.21], [-3.15, 4.59, 24.79], [-1.63, 5.67, 24.74], [-7.95, 2.47, 7.58], [-6.36, 3.36, 7.36], [-9.54, 0.02, 8.91], [-7.95, 1.12, 8.95], [-7.95, 2.26, 10.56], [-9.54, 3.38, 10.54], [0.0, 0.0, 12.13], [-7.95, 1.12, 12.13], [-7.95, 2.25, 13.72], [0.0, 3.37, 13.72], [-6.36, 0.0, 15.31], [-7.95, 1.12, 15.31], [-7.95, 2.25, 16.9], [-6.36, 3.37, 16.9], [0.0, 0.0, 18.49], [-7.95, 1.12, 18.49], [-7.94, 2.26, 20.07], [0.0, 3.37, 20.07], [-9.52, 0.02, 21.63], [-7.94, 1.15, 21.65], [-7.93, 2.26, 23.29], [-0.0, 3.35, 23.25], [-9.4, 8.92, 24.76], [-7.93, 1.09, 24.76], [-7.95, 6.96, 7.58], [-6.36, 7.86, 7.36], [-9.54, 4.51, 8.91], [-7.95, 5.61, 8.95], [-7.95, 6.75, 10.56], [-9.54, 7.88, 10.54], [0.0, 4.5, 12.13], [-7.95, 5.62, 12.13], [-7.95, 6.74, 13.72], [0.0, 7.87, 13.72], [-6.36, 4.5, 15.31], [-7.95, 5.62, 15.31], [-7.95, 6.74, 16.9], [-6.36, 7.87, 16.9], [0.0, 4.5, 18.49], [-7.95, 5.62, 18.49], [-7.95, 6.74, 20.08], [-9.54, 7.86, 20.06], [-0.0, 4.49, 21.65], [-7.94, 5.59, 21.66], [-7.96, 6.72, 23.22], [0.0, 7.84, 23.15], [-0.15, 4.53, 24.78], [-8.07, 5.66, 24.89], [-7.9, 2.53, 48.48], [-1.51, 3.41, 48.69], [-1.3, 3.4, 45.82], [-8.15, 2.51, 45.71], [-8.06, 2.51, 42.71], [-1.38, 3.41, 42.71], [-1.38, 3.41, 39.73], [-8.06, 2.51, 39.73], [-8.06, 2.51, 36.75], [-1.38, 3.41, 36.75], [-1.38, 3.41, 33.78], [-8.06, 2.51, 33.78], [-8.43, 2.49, 30.44], [-1.43, 3.43, 30.88], [-1.13, 2.36, 26.26], [-8.49, 1.78, 27.78], [-4.09, 4.33, 48.48], [-7.23, 5.21, 48.69], [-7.02, 5.2, 45.82], [-4.34, 4.3, 45.71], [-4.24, 4.31, 42.71], [-7.11, 5.21, 42.71], [-7.11, 5.21, 39.73], [-4.24, 4.31, 39.73], [-4.24, 4.31, 36.75], [-7.11, 5.21, 36.75], [-7.11, 5.21, 33.78], [-4.24, 4.31, 33.78], [-4.46, 4.38, 30.91], [-7.09, 5.19, 30.86], [-6.4, 3.65, 27.41], [-3.49, 4.61, 27.58], [-5.99, 7.92, 48.48], [-9.14, 8.81, 48.69], [-8.93, 8.8, 45.82], [-6.25, 7.9, 45.71], [-6.15, 7.91, 42.71], [-9.01, 8.81, 42.71], [-9.01, 8.81, 39.73], [-6.15, 7.91, 39.73], [-6.15, 7.91, 36.75], [-9.01, 8.81, 36.75], [-9.01, 8.81, 33.78], [-6.15, 7.91, 33.78], [-6.36, 7.92, 30.95], [-9.02, 8.79, 30.9], [-8.66, 6.98, 26.22], [-6.26, 8.0, 27.33], [-2.18, 0.73, 48.48], [-5.32, 1.61, 48.69], [-5.11, 1.61, 45.82], [-2.43, 0.71, 45.71], [-2.34, 0.71, 42.71], [-5.2, 1.61, 42.71], [-5.2, 1.61, 39.73], [-2.34, 0.71, 39.73], [-2.34, 0.71, 36.75], [-5.2, 1.61, 36.75], [-5.2, 1.61, 33.78], [-2.34, 0.71, 33.78], [-2.65, 0.82, 30.83], [-5.26, 1.64, 30.85], [-4.98, 1.73, 26.68], [-2.75, 0.98, 27.91], [-0.27, 6.13, 48.48], [-3.42, 7.01, 48.69], [-3.21, 7.0, 45.82], [-0.52, 6.1, 45.71], [-0.43, 6.11, 42.71], [-3.29, 7.01, 42.71], [-3.29, 7.01, 39.73], [-0.43, 6.11, 39.73], [-0.43, 6.11, 36.75], [-3.29, 7.01, 36.75], [-3.29, 7.01, 33.78], [-0.43, 6.11, 33.78], [-0.66, 6.18, 30.69], [-3.31, 7.04, 30.77], [-4.12, 6.82, 26.23], [-0.13, 5.5, 28.02]], "largest_force_eV_per_A": 0.061}, "notes_on_the_results": {"warnings": ["The slab of GeTe carries a field, by which its levels are put 0.15 eV higher at the interface than in its middle. The values are less sure for that.", "The joined cell has next to no gap in r²SCAN, so the offsets depend on how the states there are filled.", "The joined cell has rearranged, moving an atom of Ge in GeTe by 2.4 Å, and another search could end elsewhere.", "The crystals have begun to react or mix, and the values include that. These atoms have lost at least half of their shortest bonds to their own crystal, and are bonded to the other: 1 Ge of GeTe (from Te to Ga) and 2 Ge of GeTe (from Te to N)."]}, "run_times": ["structure search with the learned potential PET-MAD and D3 (224 atoms): 425 s on 16 vCPUs (AMD EPYC).", "r²SCAN+rVV10 potentials and edges of a bulk crystal in our DFT code, 2 runs (2 atoms): 3 to 6 s each on 16 vCPUs (AMD EPYC).", "HSE06 band edges of a bulk crystal in our DFT code, 2 runs (2 atoms): 4 to 5 s each on 16 vCPUs (AMD EPYC).", "r²SCAN+rVV10 relaxation of a slab in our DFT code, 3 runs (80 to 224 atoms): 80 to 1,247 s each on 16 vCPUs (AMD EPYC, Intel Xeon).", "r²SCAN+rVV10 single point of a slab in our DFT code, 3 runs (80 to 224 atoms): 60 to 578 s each on 16 vCPUs (AMD EPYC, Intel Xeon)."]}